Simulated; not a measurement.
{"property": "how strain changes a point defect's energies", "host": "zinc-blende GaSb", "formula": "GaSb", "defect": "an interstitial H", "symbol": "H_i", "method": "Plane-wave PAW DFT, in a supercell of 256 sites with one k-point away from Γ, Gaussian smearing of 0.01 eV and no symmetry, at 0 K and without vibrations, dispersion or spin–orbit coupling. Each charge starts from its own lowest site, structure and spin, which a search of many sites, rebonded shapes and random moves had found in r²SCAN and HSE06, without strain and with an older build. HSE06 relaxed the atoms to 0.005 eV/Å without strain, and to 0.01 at each strain of the series. DD-r²SCAN and r²SCAN each moved the atoms again, without strain. Each method has its own lattice and elastic constants, and its cutoff's middle is 510 eV in HSE06, 570 eV in DD-r²SCAN and 570 eV in r²SCAN. DD-r²SCAN is a dielectric-dependent global hybrid on r²SCAN, whose 6.5% of exact exchange is the inverse of r²SCAN's optical permittivity. Each relaxed cell was searched for lower electronic states. A strained one starts from the unstrained structure and magnetic order, so another form may come lower under strain. Dipoles come from the stress less the perfect supercell's, averaged over the defect's own symmetry. Charged formation energies have Kumagai and Oba's correction, with r²SCAN's static permittivity and its slope in the strain. Their dipoles take the band edge's own slope, in place of the program's estimated offset.", "known_error": "Against measurements, and as a share of their mean size, HSE06 missed the volumes of 12 dopants in Si, Ge, GaAs and diamond by 20% on average, the pressure shifts of 16 levels in Si, Ge, GaAs and InP by 19%, and the traceless dipoles of 6 defects in Si and diamond by 26%, with every clear sign right. Most of those levels' shifts are largely the band's own. No other host was checked, and so no oxide or nitride.", "definitions": "Strain and stress are positive in tension. The conventional cell's a lies along x and its b in the plane of x and y, and tensors are listed as xx, yy, zz, yz, xz and xy. The elastic dipole is minus the formation energy's slope in the strain, with the atoms' chemical potentials fixed. The relaxation volume is that energy's slope in the pressure, where 1 Å³ is 6.24 meV/GPa. It's the crystal's change of volume at a fixed number of sites. An atom's listed neighbours are only its nearest, and may leave out bonds that are over about a tenth longer. A charged defect's values depend on where its electrons go, and have the Fermi level tied to the valence band's top unless they name the conduction band. Where a strain splits either edge, dipoles and slopes take its mean, while the series takes the highest valence state and the lowest conduction one. Under biaxial strain the crystal is a film on the named plane with a free face, and under uniaxial stress a bar along the named direction with free sides, both by linear elasticity. Slopes are for the printed orientation under each equivalent plane or direction. The series takes at each sign the one that lowers the energy most, as if the defect could turn.", "notes": ["By the search it can also take the charge -1, at which it wasn't strained."], "host_crystal": {"space_group": "F-43m", "a_b_c_Å": {"HSE06": [6.141, 6.141, 6.141], "DD-r²SCAN": [6.122, 6.122, 6.122], "r²SCAN": [6.132, 6.132, 6.132]}, "volume_per_atom_Å3": {"HSE06": 28.94, "DD-r²SCAN": 28.68, "r²SCAN": 28.82}, "bulk_modulus_GPa": {"HSE06": 54, "DD-r²SCAN": 55, "r²SCAN": 54}, "elastic_constants_in_HSE06_GPa": {"C11": 87, "C12": 37, "C44": 44}, "band_gap_eV": {"HSE06": 0.73, "DD-r²SCAN": 0.73, "r²SCAN": 0.42}, "gap_under_pressure_meV_per_GPa": {"HSE06": 152.6, "DD-r²SCAN": 144.9, "r²SCAN": 141.1}, "dipole_to_add_per_unit_charge_for_the_conduction_band_in_HSE06_eV": [8.2, 8.2, 8.2, 0.0, 0.0, 0.0]}, "states": [{"charge": 1, "net_spin_μB": 0, "structure_in_HSE06": {"point_group_within_0.04_Å": "3m", "in_words": "One H lies between the sites, with 1 Sb at 1.75 Å and 1 Ga at 1.82 Å. The host's other largest moves are Ga by 0.50 Å and Sb by 0.42 Å.", "nearest_atoms_Å": ["H 0.00 0.00 0.00", "Sb 1.01 -1.01 1.01", "Ga -1.05 1.05 -1.05"]}, "Bader_charges_and_volumes_in_HSE06": "H -0.39 e and 9.0 Å³; the perfect host's Ga +0.44 e and 20.6 Å³; the perfect host's Sb -0.44 e and 37.3 Å³", "elastic_dipole_eV": {"HSE06": [5.4, 5.4, 5.4, -0.9, 0.9, -0.9], "DD-r²SCAN": [5.4, 5.4, 5.4, -0.9, 0.9, -0.9], "r²SCAN": [5.3, 5.3, 5.3, -0.8, 0.8, -0.8]}, "relaxation_volume_Å3": {"HSE06": 16.0, "DD-r²SCAN": 15.7, "r²SCAN": 15.9}, "relaxation_volume_with_the_Fermi_level_at_the_conduction_band_Å3": {"HSE06": 40.5, "DD-r²SCAN": 38.9, "r²SCAN": 38.5}, "slopes_of_the_formation_energy": {"meV_per_%_of_biaxial_strain": {"(0 0 1), (0 1 0), (1 0 0)": {"HSE06": -62, "DD-r²SCAN": -62, "r²SCAN": -61}}, "meV_per_%_of_strain_under_uniaxial_stress": {"[1 1 0], [1 0 -1], [0 1 1]": {"HSE06": -21, "DD-r²SCAN": -21, "r²SCAN": -21}, "[1 -1 0], [0 1 -1], [1 0 1]": {"HSE06": -39, "DD-r²SCAN": -39, "r²SCAN": -38}}}}], "agreement_of_the_methods": "Each of the defect's volumes and slopes has 3 methods. Of the 5 that aren't close to zero, they agree on every sign, and their range is a median 3% of the largest size.", "series_in_HSE06": {"hydrostatic_pressure": {"volume_change_%": [-1.5, 0.0, 1.5], "pressure_GPa": [0.83, 0.0, -0.77], "band_gap_eV": [0.858, 0.734, 0.611], "charge_+1": {"change_in_formation_energy_meV": [82, 0, -78], "the_same_at_the_conduction_band_meV": [206, 0, -201], "mean_distance_from_H_to_its_1_nearest_Sb_Å": [1.751, 1.755, 1.759]}}, "biaxial_strain_on_(0 0 1)_unless_another_is_named": {"strain_%": [-2.0, -1.0, 0.0, 1.0, 2.0], "stress_GPa": [-2.0, -0.96, 0.0, 0.9, 1.73], "volume_change_per_unit_strain": 1.16, "band_gap_eV": [0.836, 0.788, 0.734, 0.565, 0.399], "rise_of_the_valence_top_beyond_its_mean_slope_meV": [83, 40, 0, 73, 143], "what_spin–orbit_coupling_would_add_to_that_rise_meV": [4, 1, 0, -34, -59], "charge_+1": {"change_in_formation_energy_meV": [202, 100, 0, 11, 17], "the_same_at_the_conduction_band_meV": [304, 154, 0, -158, -318], "mean_distance_from_H_to_its_1_nearest_Sb_Å": [1.75, 1.753, 1.755, 1.758, 1.76]}}, "uniaxial_stress_along_[1 1 0]_unless_another_is_named": {"strain_%": [-1.0, 0.0, 1.0], "stress_GPa": [-0.93, 0.0, 0.88], "volume_change_per_unit_strain": 0.56, "band_gap_eV": [0.717, 0.734, 0.654], "rise_of_the_valence_top_beyond_its_mean_slope_meV": [61, 0, 34], "what_spin–orbit_coupling_would_add_to_that_rise_meV": [-27, 0, -6], "charge_+1": {"direction": ["[1 1 0]", null, "[1 -1 0]"], "change_in_formation_energy_meV": [81, 0, -7], "the_same_at_the_conduction_band_meV": [64, 0, -87], "mean_distance_from_H_to_its_1_nearest_Sb_Å": [1.755, 1.755, 1.758]}}}, "run_times": ["HSE06 relaxation and search for lower states of the perfect supercell, in the DFT code (256 atoms): 140 s on one H200.", "HSE06 relaxation and search for lower states, in the DFT code (257 atoms): 148 s on one H200.", "HSE06 relaxations and searches for lower states under strain of the perfect supercell, in the DFT code, 4 runs (256 atoms): 261 to 527 s each on one H200.", "HSE06 relaxations and searches for lower states under strain, in the DFT code (257 atoms): 1,125 s on one H200.", "DD-r²SCAN relaxation and search for lower states of the perfect supercell, in the DFT code (256 atoms): 174 s on one H200.", "DD-r²SCAN relaxation and search for lower states, in the DFT code (257 atoms): 184 s on one H200.", "r²SCAN relaxation and search for lower states of the perfect supercell, in the DFT code (256 atoms): 449 s on 32 vCPUs (AMD EPYC).", "r²SCAN relaxation and search for lower states, in the DFT code (257 atoms): 563 s on 32 vCPUs (Intel Xeon)."]}